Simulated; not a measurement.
{"subject": "Segregation of Mg to the (10-12)[1-210] symmetric tilt boundary of Ru (hcp)", "series": ["Guests at the (10-12)[1-210] symmetric tilt boundary of Ru (hcp), in which the guest changes", "Mg at the grain boundaries of Ru (hcp), in which the boundary changes", "Mg at the (10-12)[1-210] symmetric tilt boundary of hcp metals, in which the host changes"], "method": "Plane-wave PAW r²SCAN, at a cutoff of 450 eV, with no spin–orbit coupling, zero-point energy or entropy. The periodic cell has 128 sites and one guest for every 0.69 nm² of the boundary, 8.3 Å from its images. Its size is fixed, and its second boundary, whose atoms are held, is 12.7 Å away. The learned potential PET-MAD proposed forms at the boundary from 21 starts. r²SCAN relaxed 6 of those forms, mostly the likeliest to be lowest. The perfect crystal, in a cell of 96 sites, was searched likewise. The starts had the guest both on sites and in holes, and an atom that it replaces goes to the perfect crystal. A guest beside a vacancy wasn't tried, and a large one may lie lower there. Relaxations ran to 0.015 eV/Å, looser than the program's default, on 6 k-points with a Gaussian smearing of 0.25 eV. Each energy is a single point on 36 k-points, at a smearing of 0.15 eV, with a search for lower electronic states, extrapolated to no smearing. In those the program solves a few k-points and interpolates to the rest, which isn't its default, and the search's trials take a coarser mesh. The other cells' meshes are about as dense. The other methods are such single points on r²SCAN's lowest structures, scaled to their own volume of Ru: PBEsol (360 eV, lengths × 0.9954) and RPBE (360 eV, lengths × 1.0116). Neighbours are an element's atoms up to 1.25 times as far as its nearest. A segregation energy is a form's energy less that of the guest's lowest form in the perfect crystal, so a negative one means that the boundary binds it. Whether the guest would dissolve or precipitate isn't tested.", "known_errors": "In our tests on 14 cases in metals, twice the area moved the lowest segregation energy by 0.04 eV on average (6% of the mean size, and at most 0.20 eV), and the change in the work of separation by 0.05 eV on average (5% of the mean size, and at most 0.39 eV). Harder searches on other potentials found a form over 0.05 eV lower, in the bulk or at the boundary, in none of 40 random cases, and on the faces in 1 of 40.", "lab_check": "This sort missed its lab check, of segregation energies in metals. Differences between guests' enthalpies in one metal were off by 0.43 eV, or 139% of their measured size. The median of three of our higher-energy boundaries stood for a polycrystal. Ours is the lowest site's energy at 0 K, while a measurement is made hot, and averages over many sites.", "clean_boundary": {"method": "r²SCAN", "crystal": "hcp", "disorientation_deg": 84.59, "energy_J_m2": 0.97, "excess_volume_A": 0.09, "work_of_separation_J_m2": 5.69, "roomiest_hole_radius_A": 1.89, "roomiest_hole_radius_in_the_bulk_A": 1.89, "repeat_in_coincidence_cells": 1, "found_by": "A search of 2,447 trials on interatomic potentials, ranked by the learned PET-MAD, varied the grains' slide, the boundary's number of atoms and its repeat, at the crystal's composition. r²SCAN relaxed the lowest candidates, and this is the lowest of those that ended soundly, or the simplest that ties with it."}, "in_the_perfect_crystal": [{"form": "in place of Ru", "r²SCAN": {"site_without_the_guest": {"neighbours": "12 Ru at a mean 2.67 Å", "Voronoi_volume_A3": 13.5}, "guest_to_neighbours_A": {"Ru": [2.69, 2.69, 2.69, 2.69, 2.69, 2.69, 2.74, 2.74, 2.74, 2.74, 2.74, 2.74]}, "guest_Voronoi_volume_A3": 14.1, "largest_move_of_the_host_A": 0.05, "guest_Bader_charge_e": 1.6}}], "at_the_boundary": [{"form": "in place of Ru, on the plane (the roomiest site)", "such_places_per_nm2": 5.84, "r²SCAN": {"site_without_the_guest": {"neighbours": "13 Ru at a mean 2.79 Å", "Voronoi_volume_A3": 14.8}, "guest_to_neighbours_A": {"Ru": [2.63, 2.73, 2.73, 2.76, 2.76, 2.76, 2.76, 2.96, 2.96, 2.96, 2.96, 2.98, 2.98]}, "guest_Voronoi_volume_A3": 15.6, "largest_move_of_the_host_A": 0.1, "guest_Bader_charge_e": 1.6}}, {"form": "in place of Ru, 1.3 Å from the plane", "such_places_per_nm2": 11.68, "r²SCAN": {"site_without_the_guest": {"neighbours": "12 Ru at a mean 2.68 Å", "Voronoi_volume_A3": 13.6}, "guest_to_neighbours_A": {"Ru": [2.65, 2.65, 2.69, 2.69, 2.71, 2.74, 2.74, 2.75, 2.75, 2.77, 2.77, 2.91]}, "guest_Voronoi_volume_A3": 14.4, "largest_move_of_the_host_A": 0.15, "guest_Bader_charge_e": 1.59}}, {"form": "in place of Ru, 3.4 Å from the plane", "such_places_per_nm2": 11.68, "r²SCAN": {"site_without_the_guest": {"neighbours": "12 Ru at a mean 2.68 Å", "Voronoi_volume_A3": 13.6}, "guest_to_neighbours_A": {"Ru": [2.66, 2.71, 2.71, 2.72, 2.72, 2.73, 2.73, 2.74, 2.75, 2.75, 2.77, 2.77]}, "guest_Voronoi_volume_A3": 14.4, "largest_move_of_the_host_A": 0.1, "guest_Bader_charge_e": 1.6}}, {"form": "in place of Ru, on the plane (the tightest site)", "such_places_per_nm2": 5.84, "r²SCAN": {"site_without_the_guest": {"neighbours": "11 Ru at a mean 2.61 Å", "Voronoi_volume_A3": 12.9}, "guest_to_neighbours_A": {"Ru": [2.57, 2.57, 2.57, 2.57, 2.63, 2.63, 2.63, 2.63, 2.7, 2.76, 2.76]}, "guest_Voronoi_volume_A3": 13.4, "largest_move_of_the_host_A": 0.06, "guest_Bader_charge_e": 1.58}}, {"form": "in place of Ru, 1.9 Å from the plane", "such_places_per_nm2": 11.68, "r²SCAN": {"site_without_the_guest": {"neighbours": "12 Ru at a mean 2.69 Å", "Voronoi_volume_A3": 13.6}, "guest_to_neighbours_A": {"Ru": [2.57, 2.57, 2.61, 2.61, 2.65, 2.73, 2.73, 2.77, 2.77, 2.94, 2.94, 2.95]}, "guest_Voronoi_volume_A3": 14.3, "largest_move_of_the_host_A": 0.1, "guest_Bader_charge_e": 1.59}}, {"form": "in place of Ru, 2.9 Å from the plane", "such_places_per_nm2": 11.68, "r²SCAN": {"site_without_the_guest": {"neighbours": "12 Ru at a mean 2.68 Å", "Voronoi_volume_A3": 13.6}, "guest_to_neighbours_A": {"Ru": [2.62, 2.62, 2.68, 2.68, 2.68, 2.71, 2.71, 2.74, 2.74, 2.79, 2.79, 3.0]}, "guest_Voronoi_volume_A3": 14.3, "largest_move_of_the_host_A": 0.1, "guest_Bader_charge_e": 1.59}}], "cohesion": {"method": "The cell is parted at the weakest cut that was found for the clean boundary (others may be as weak) by 13 Å of vacuum, with a dipole correction, and relaxed. The change in the work of separation is the guest's energy on the faces less that in its lowest form at the boundary (Rice and Wang's measure), so a positive one strengthens it and a negative one embrittles it. This is ideal brittle parting, with no plasticity, and it matters only as far as the guest gathers there. r²SCAN relaxed 3 of the potential's forms on the faces.", "lab_check": "This sort passed its lab check, of the sign of a guest's effect on cohesion in metals. Most of those measurements are loose, and the size of the change is unchecked.", "with_the_guest_in_its_lowest_form_on_or_just_under_either_face": {"form": "added, 0.8 Å beyond the outermost plane of a face", "r²SCAN": {"guest_to_neighbours_A": {"Ru": [2.75, 2.75, 2.77, 2.77, 2.81]}, "largest_move_of_the_host_A": 0.03, "guest_Bader_charge_e": 1.39, "change_in_work_function_eV": -0.52, "segregation_energy_eV": -2.33}, "change_in_work_of_separation_eV_per_guest": {"r²SCAN": -1.75, "PBEsol": -1.95, "RPBE": -1.49}, "at_this_coverage": {"r²SCAN": {"J_m2": -0.41, "percent_of_the_clean_work": -7.2}}, "agreement": "The methods agree on the sign. In r²SCAN, PBEsol and RPBE it lowers the work of separation of the boundary. They span 0.46 eV, or 24% of the largest."}, "with_the_guest_left_where_that_cut_finds_it": {"form": "in place of Ru, 1.1 Å beneath the outermost plane of a face, though open to the vacuum", "r²SCAN": {"site_without_the_guest": {"neighbours": "10 Ru at a mean 2.66 Å", "Voronoi_volume_A3": 17.3}, "guest_off_that_site_A": 0.37, "guest_to_neighbours_A": {"Ru": [2.62, 2.69, 2.69, 2.75, 2.75, 2.84, 2.84, 2.89, 2.89, 2.98]}, "largest_move_of_the_host_A": 0.15, "guest_Bader_charge_e": 1.56, "change_in_work_function_eV": -0.05}, "change_in_work_of_separation_eV_per_guest": {"r²SCAN": -0.36, "PBEsol": -0.4, "RPBE": -0.31}, "at_this_coverage": {"r²SCAN": {"J_m2": -0.08, "percent_of_the_clean_work": -1.5}}}}, "structure": {"about": "The lowest form at the boundary, relaxed in r²SCAN, in Å, from the guest outwards. The boundary is normal to z.", "cell": [[5.408, 6.333, 0.0], [-5.408, 6.333, 0.0], [0.0, 0.0, 25.388]], "atoms": "Mg 0.00 0.00 0.00; Ru 0.00 -2.63 0.00; Ru -2.73 -0.04 0.00; Ru 2.73 -0.04 0.00; Ru 1.37 1.95 1.38; Ru -1.38 1.95 1.38; Ru 1.37 1.95 -1.38; Ru -1.38 1.95 -1.38; Ru 1.35 -1.74 -1.97; Ru -1.36 -1.74 1.97; Ru 1.35 -1.74 1.97; Ru -1.36 -1.74 -1.97; Ru 0.00 0.28 -2.96; Ru 0.00 0.28 2.97; Ru 0.00 3.72 0.00; Ru -2.70 -2.61 0.00; Ru 2.70 -2.61 0.00; Ru 2.69 0.27 -2.92; Ru 2.69 0.27 2.92; Ru -2.70 0.27 -2.92; Ru -2.70 0.27 2.92; Ru 0.00 2.83 3.45; Ru 0.00 2.83 -3.45; Ru 1.36 -4.47 -1.31; Ru -1.36 -4.47 -1.31; Ru 1.36 -4.47 1.31; Ru -1.37 -4.47 1.31; Ru 0.00 -3.49 3.45; Ru 0.00 -3.49 -3.45; Ru 1.35 -1.49 -4.55; Ru -1.35 -1.49 -4.55; Ru 1.35 -1.49 4.55; Ru -1.35 -1.49 4.55; Ru 1.35 4.61 -1.95; Ru -1.36 4.61 -1.95; Ru 1.36 4.61 1.95; Ru -1.36 4.61 1.95; Ru 2.71 2.85 3.45; Ru 2.71 2.85 -3.45; Ru -2.72 2.85 3.45; Ru -2.72 2.85 -3.45; Ru 1.35 1.10 -5.04; Ru -1.36 1.10 -5.04; Ru 1.35 1.10 5.05; Ru -1.36 1.10 5.05; Ru 4.06 -1.49 -4.54; Ru 4.05 -1.49 4.54; Ru -4.06 -1.49 -4.54; Ru -4.06 -1.49 4.54; Ru 0.00 6.32 0.00; Ru 4.05 1.10 -5.03; Ru 4.05 1.10 5.03; Ru -4.06 1.10 -5.03; Ru -4.06 1.10 5.03; Ru 0.00 -0.62 6.63; Ru 0.00 -0.62 -6.63; Ru 0.00 -6.07 -2.92; Ru 0.00 -6.07 2.92; Ru 0.00 3.11 -6.08; Ru 0.00 3.11 6.08; Ru 0.00 -3.22 -6.08; Ru 0.00 -3.22 6.08; Ru 2.70 -0.62 6.63; Ru 2.70 -0.62 -6.63; Ru -2.71 -0.62 6.63; Ru -2.71 -0.62 -6.63; Ru 2.70 3.11 -6.07; Ru -2.71 3.11 -6.07; Ru 2.70 3.11 6.08; Ru -2.71 3.11 6.08; Ru 1.35 1.39 -7.68; Ru 1.35 1.39 7.68; Ru -1.36 1.39 -7.68; Ru -1.36 1.39 7.68; Ru 1.35 -2.35 -8.16; Ru 1.35 -2.35 8.16; Ru -1.36 -2.35 8.16; Ru -1.36 -2.35 -8.16; Ru 0.00 5.70 -6.62; Ru 0.00 5.70 6.62; Ru 4.05 1.39 -7.68; Ru 4.05 1.39 7.68; Ru -4.06 1.39 -7.68; Ru -4.06 1.39 7.68; Ru 1.35 3.98 -8.17; Ru -1.36 3.98 -8.17; Ru 1.35 3.98 8.17; Ru -1.35 3.98 8.17; Ru 0.00 -0.36 -9.25; Ru 0.00 -0.36 9.26; Ru 2.70 -0.36 -9.25; Ru -2.71 -0.36 -9.25; Ru 2.70 -0.36 9.25; Ru -2.71 -0.36 9.25; Ru 0.00 2.22 9.78; Ru 0.00 2.22 -9.78; Ru 2.70 2.22 9.78; Ru 2.70 2.22 -9.78; Ru -2.71 2.22 9.78; Ru -2.71 2.22 -9.78; Ru 0.00 -4.12 9.77; Ru 0.00 -4.12 -9.77; Ru 0.00 5.97 -9.25; Ru 0.00 5.97 9.25; Ru 1.35 -2.12 -10.74; Ru -1.36 -2.12 -10.74; Ru 1.35 -2.12 10.74; Ru -1.36 -2.12 10.74; Ru 1.35 0.61 -11.38; Ru -1.36 0.61 -11.38; Ru 1.35 0.61 11.39; Ru -1.36 0.61 11.39; Ru 1.35 4.21 -10.74; Ru -1.36 4.21 -10.74; Ru 1.35 4.21 10.74; Ru -1.36 4.21 10.74; Ru 4.05 0.61 -11.38; Ru 4.05 0.61 11.39; Ru -4.06 0.61 -11.38; Ru -4.06 0.61 11.39; Ru 0.00 -1.24 -12.69; Ru 0.00 2.50 -12.69; Ru 2.70 -1.24 -12.69; Ru -2.71 -1.24 -12.69; Ru 2.70 2.50 -12.69; Ru -2.71 2.50 -12.69; Ru 0.00 -3.83 -12.69; Ru 0.00 5.09 -12.69"}, "run_times": ["relaxations with the learned potential PET-MAD, which propose the guest's sites, 3 runs (96 to 128 atoms): 184 to 340 s each on 16 vCPUs (AMD EPYC).", "r²SCAN relaxation, 13 runs (96 to 128 atoms): 79 to 575 s each on 8 vCPUs (AMD EPYC, Intel Xeon).", "r²SCAN single point, with a search for lower electronic states, in the DFT code, 2 runs (96 atoms): 659 to 940 s each on 8 vCPUs (AMD EPYC).", "PBEsol stresses of the perfect crystal, for its lattice, in the DFT code (2 atoms): 13 s on 16 vCPUs (AMD EPYC).", "PBEsol single point, with a search for lower electronic states, in the DFT code, 2 runs (96 atoms): 295 to 524 s each on 8 vCPUs (AMD EPYC).", "RPBE stresses of the perfect crystal, for its lattice, in the DFT code (2 atoms): 13 s on 16 vCPUs (AMD EPYC).", "RPBE single point, with a search for lower electronic states, in the DFT code, 2 runs (96 atoms): 255 to 460 s each on 8 vCPUs (AMD EPYC).", "r²SCAN single point, with a search for lower electronic states, in the DFT code (128 atoms): 493 s on 16 vCPUs (AMD EPYC).", "r²SCAN single point, with a search for lower electronic states, in the DFT code, 8 runs (128 atoms): 39 to 78 s each on one H200.", "PBEsol single point, with a search for lower electronic states, in the DFT code, 5 runs (128 to 129 atoms): 20 to 46 s each on one H200.", "RPBE single point, with a search for lower electronic states, in the DFT code, 5 runs (128 to 129 atoms): 20 to 36 s each on one H200.", "r²SCAN relaxation (129 atoms): 14 s on one H200.", "r²SCAN relaxation, 3 runs (128 atoms): 15 to 17 s each on one H100.", "r²SCAN single point, with a search for lower electronic states, in the DFT code (129 atoms): 74 s on one H100."]}